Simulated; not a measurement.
{"formula": "BaNbF7", "space_group": "P2_1/m", "property": "band gap", "method": {"name": "HSE06, without phonons or spin–orbit coupling, but for the values that name the coupling", "program": "dft", "known_error": "We have no test on such crystals, and in our tests on other compounds of early transition metals HSE06 was usually wider than the measured gap, mostly an edge of absorption, by 0.4 to 1.0 eV."}, "notes": ["Coordinates of k are in the reciprocal axes of the conventional cell."], "caution": "The crystal's structure or ground state is in some doubt; see the notes after the results.", "structure": {"cell": {"a": 4.989, "b": 7.508, "c": 7.003, "beta": 94.12}, "sites": [["Ba", "2e", 0.0343, 0.25, 0.313], ["Nb", "2e", 0.4566, 0.25, 0.7832], ["F", "2e", 0.1582, 0.25, 0.9426], ["F", "2e", 0.5787, 0.25, 0.5182], ["F", "2e", 0.6254, 0.25, 0.0447], ["F", "4f", 0.1967, 0.0797, 0.6466], ["F", "4f", 0.3336, 0.5364, 0.2112]], "relaxed_in": "r²SCAN", "starting_structure": "a guess, made by putting other elements into a known structure and scaling its cell"}, "values": {"band_gap_eV": 6.96, "gap_type": "indirect", "valence_top_at": "Γ", "conduction_bottom_at": "zone-boundary point k = (0, 0, 0.5)", "least_direct_gap_eV": 7.03, "least_direct_gap_at": "zone-boundary point k = (0, 0, 0.5)", "band_gap_with_spin_orbit_eV": 6.96}, "ground_state": {"method": "r²SCAN", "program": "dft", "energy_above_hull_meV_per_atom": 8, "band_gap_eV": 5.44, "magnetic_order": "none"}, "notes_on_the_results": {"notes": ["Spin–orbit coupling doesn't change the gap in r²SCAN on this structure, and so is taken not to change HSE06's.", "The remaining notes are on the crystal's structure and ground state.", "The crystal lies 8 meV per atom above another structure of this formula, one built by analogy with a form of BaTaF₇, in space group Pa-3."]}, "run_times": {"this_property": ["HSE06 single point with band energies (18 atoms, 24 k-points, bands at 6 k-points): 25 s on 16 vCPUs (AMD EPYC).", "r²SCAN+SOC single point with band energies (18 atoms, 45 k-points, with a search for the band edges over many further k-points): 11 s on 16 vCPUs (AMD EPYC).", "Together these used 9.6 vCPU-minutes.", "Of these, the runs added for a study of the band edges with spin–orbit coupling (methods run: r²SCAN+SOC) used 2.9 vCPU-minutes.", "A calculation may also rest on runs that weren't added for it."]}}